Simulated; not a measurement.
{"formula": "La3YTe6", "space_group": "Pnnm", "property": "orbital make-up of the electronic states", "method": {"name": "r²SCAN+rVV10, with Löwdin's projections of the states", "program": "our DFT code", "known_error": "In our tests on 61 crystals, our DFT code and VASP agreed within 0.05 eV on a centre and 1 point on a share nine times in ten, but another choice of orbitals often changes a share by 10 to 60% of itself, and typically moves a centre by 0.1 eV, or by 0.3 for an early metal's d and 0.7 for a metal's p."}, "notes": ["Our DFT code projects the states on free atoms' orbitals, made orthogonal by Löwdin's method, and our own script averages over energy, so counts and shares are approximate.", "A shell's centre is the mean energy of the middle 80% of its filled states, over all its element's atoms, and its marks are the means around their 10% and 90% points. Its count includes its share of the bonds, so a formally empty shell has one too.", "Energies are from the valence-band top, and states are counted down to −12 eV, or −17 for La 5d, Y 4d, Te 5s and Te 5p. A shell may have gaps between its marks, so its centre is a mean and needn't be a level. Weight in a distant band can pull a mark far out, and the centre too.", "The shares of the highest filled and the lowest empty state are means over any states that are degenerate with them. Those within 0.3 eV can differ, since a flatter band nearby can outweigh that state.", "The rest of the states lies in shells that aren't named, such as most elements' outer s, or in no orbital, as between the atoms. Most metals' empty p shells aren't projected on, so their neighbours' counts and shares take in part of that weight.", "The d shells of La and Y are wide enough to take in part of the neighbours' states, so their weight in the filled states can be too high.", "The f shell of La is empty in the free atom, so its count is mixed in from other states, and its weight in the filled states depends much on the projection.", "r²SCAN puts the empty f levels of La too low, so their share of the lowest empty states can be too high.", "These states are calculated without spin–orbit coupling, which would split Te 5p, and could mix or swap the make-up of the band edges.", "The remaining notes are on the crystal's structure and ground state.", "The ground state's band edges weren't searched for again with spin–orbit coupling, so its gap with that may be too wide. The ground state's two gaps alone don't show whether spin–orbit coupling has inverted the bands.", "With spin–orbit coupling a gap in r²SCAN+rVV10 is usually too narrow, unless the bands are inverted, so it needn't be nearer the real one than the gap without."], "caution": "The crystal's structure or ground state is in some doubt; see the notes after the results.", "structure": {"cell": {"a": 15.744, "b": 19.221, "c": 4.44}, "sites": [["La", "4g", 0.2499, 0.1, 0], ["La", "4g", 0.3212, 0.8493, 0], ["La", "4g", 0.4499, 0.2803, 0], ["Y", "2a", 0, 0, 0], ["Y", "2c", 0, 0.5, 0], ["Te", "4g", 0.1044, 0.2445, 0], ["Te", "4g", 0.1262, 0.8878, 0], ["Te", "4g", 0.1885, 0.7112, 0], ["Te", "4g", 0.1909, 0.4765, 0], ["Te", "4g", 0.4072, 0.581, 0], ["Te", "4g", 0.4745, 0.1075, 0]], "relaxed_in": "r²SCAN+rVV10", "starting_structure": "a guess, made by putting other elements into another crystal's structure, and relaxing or resizing it with learned potentials"}, "values": {"filled_shells": {"La 5d": {"electrons_per_atom": 1.9, "centre_eV": null, "lower_mark_eV": null, "upper_mark_eV": -1.2}, "La 4f": {"electrons_per_atom": 0.2, "centre_eV": -1.61, "lower_mark_eV": -4.1, "upper_mark_eV": -0.7}, "Y 4d": {"electrons_per_atom": 1.9, "centre_eV": null, "lower_mark_eV": null, "upper_mark_eV": -1.2}, "Te 5s": {"electrons_per_atom": 1.7, "centre_eV": -10.68, "lower_mark_eV": -11.1, "upper_mark_eV": -10.1}, "Te 5p": {"electrons_per_atom": 4.5, "centre_eV": -2.3, "lower_mark_eV": -3.7, "upper_mark_eV": -1.0}}, "shares_within_0.3_eV_of_the_valence_band_top_percent": {"Te 5p": 84, "La 5d": 6, "La 4f": 5, "Y 4d": 2, "Te 5s": 1, "the rest": 3}, "shares_within_0.3_eV_of_the_conduction_band_bottom_percent": {"La 5d": 64, "Y 4d": 16, "Te 5p": 9, "La 4f": 5, "Te 5s": 1, "the rest": 5}, "shares_of_the_highest_filled_state_percent": {"Te 5p": 89, "La 4f": 5, "La 5d": 2, "Te 5s": 1, "the rest": 3}, "shares_of_the_lowest_empty_state_percent": {"La 5d": 69, "Y 4d": 17, "Te 5p": 5, "La 4f": 3, "Te 5s": 1, "the rest": 5}}, "ground_state": {"method": "r²SCAN+rVV10", "program": "our DFT code", "energy_above_hull_meV_per_atom": 0, "magnetic_order": "none"}, "notes_on_the_results": {"notes": ["Part of La 5d lies far down, among the s bands, which pull its lower mark down to −8.9 eV, and can pull its centre too, which comes out at −2.90 eV, so neither is given as a value.", "Part of Y 4d lies far down, among the s bands, which pull its lower mark down to −9.2 eV, and can pull its centre too, which comes out at −2.94 eV, so neither is given as a value.", "The remaining notes are on the crystal's structure and ground state.", "In r²SCAN+rVV10, a gap as narrow as this crystal's is often half the real one, or less."]}, "run_times": {"this_property": ["Our DFT code, r²SCAN+rVV10 single point with density of states (40 atoms, 63 k-points, 156-point k-mesh for the density of states): 5.1 min on 16 vCPUs (Intel Xeon)."]}}